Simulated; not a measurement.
{"formula": "Sr3MgSiN4", "space_group": "Pnna", "property": "orbital make-up of the electronic states", "method": {"name": "r²SCAN, with Löwdin's projections of the states", "program": "our DFT code", "known_error": "In our tests on 61 crystals, our DFT code and VASP agreed within 0.05 eV on a centre and 1 point on a share nine times in ten, but another choice of orbitals often changes a share by 10 to 60% of itself, and typically moves a centre by 0.1 eV, or by 0.3 for an early metal's d and 0.7 for a metal's p."}, "notes": ["Our DFT code projects the states on free atoms' orbitals, made orthogonal by Löwdin's method, and our own script averages over energy, so counts and shares are approximate.", "A shell's centre is the mean energy of the middle 80% of its filled states, over all its element's atoms, and its marks are the means around their 10% and 90% points. Its count includes its share of the bonds, so a formally empty shell has one too.", "What a shell has below the lowest energy that is counted, as in the 2s bands of N, O and F, is left out, so its count can be short.", "Energies are from the valence-band top, and states are counted down to −12 eV. A shell may have gaps between its marks, so its centre is a mean and needn't be a level. Weight in a distant band can pull a mark far out, and the centre too.", "The shares of the highest filled and the lowest empty state are means over any states that are degenerate with them. Those within 0.3 eV can differ, since a flatter band nearby can outweigh that state.", "The empty d shell of Sr is projected on for the shares, and not for the counts.", "The d shell of Sr is wide enough to take in part of the neighbours' states, so its weight in the filled states can be too high.", "The remaining notes are on the crystal's structure and ground state.", "The gap in r²SCAN is typically 20 to 30% too narrow, by our tests."], "caution": "Some of these results are doubtful; see the notes after them.", "values": {"filled_shells": {"Si 3p": {"electrons_per_atom": 1.1, "centre_eV": -3.41, "lower_mark_eV": -3.8, "upper_mark_eV": -2.8}, "N 2p": {"electrons_per_atom": 4.7, "centre_eV": -1.82, "lower_mark_eV": -4.0, "upper_mark_eV": -0.4}}, "shares_within_0.3_eV_of_the_valence_band_top_percent": {"N 2p": 89, "Sr 4d": 6, "the rest": 4}, "shares_within_0.3_eV_of_the_conduction_band_bottom_percent": {"Sr 4d": 31, "N 2p": 7, "the rest": 62}, "shares_of_the_highest_filled_state_percent": {"N 2p": 91, "Sr 4d": 4, "the rest": 5}, "shares_of_the_lowest_empty_state_percent": {"Sr 4d": 26, "N 2p": 3, "the rest": 71}}, "structure": {"cell": {"a": 5.839, "b": 10.188, "c": 9.593}, "sites": [["Sr", "4c", 0.25, 0, 0.0898], ["Sr", "8e", 0.1113, 0.1526, 0.4082], ["Mg", "4d", 0.6587, 0.25, 0.25], ["Si", "4c", 0.25, 0, 0.7664], ["N", "8e", 0.0289, 0.0793, 0.6649], ["N", "8e", 0.1221, 0.6284, 0.6353]], "relaxed_in": "r²SCAN", "starting_structure": "a guess, made by putting other elements into another crystal's structure, and relaxing or resizing it with learned potentials"}, "ground_state": {"method": "r²SCAN", "program": "our DFT code", "energy_above_hull_meV_per_atom": 0, "magnetic_order": "none"}, "notes_on_the_results": {"notes": ["The rest of the states lies in shells that aren't named, such as most elements' outer s, or in no orbital, as between the atoms. At the conduction-band bottom it is so large that the named shells are a poor description. Most metals' empty p shells aren't projected on, so their neighbours' counts and shares take in part of that weight."]}, "run_times": {"this_property": ["Our DFT code, r²SCAN single point with density of states, 2 runs (36 atoms, 45 k-points, 360-point k-mesh for the density of states): 91 to 95 s each on 16 vCPUs (AMD EPYC).", "Of these, the runs added for the analysis of the shells (methods run: r²SCAN) used 24 vCPU-minutes.", "Of these, the runs added for the analysis of the band edges (methods run: r²SCAN) used 25 vCPU-minutes.", "A calculation may also rest on runs that weren't added for it."]}}